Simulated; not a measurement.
{"material": "P6₃/mmc Zr(0001) on P6₃/mmc BN(0001)", "family": "metals on semiconductors and insulators", "design": {"substrate": "BN", "film": "Zr", "fit": 1}, "method": "One abrupt interface between two stoichiometric slabs in vacuum, at 0 K, with the film strained to the substrate. Indices are on the axes of each space group's standard setting. Each crystal was relaxed beforehand in r²SCAN+rVV10 in VASP. The learned potential PET-MAD ranked its faces and endings, and with D3 chose the arrangement, and but for magnetic metals and some other magnets set the film's thinning and inner displacements and each slab's far face, which DFT holds as they are. r²SCAN+rVV10 in our DFT code (PAW, 480 eV, dipole correction) relaxed up to 6 Å on each side of the interface, and the same atoms of each slab alone, for up to three pairs of endings. The values are those of the pair with the highest work of separation less the cost of its two cuts, which is the potential's less what the bare slabs gain in DFT. Band edges are those of the unstrained bulk crystals in HSE06, plus any spin–orbit shift from r²SCAN in VASP, lined up by the atoms' potentials in each slab's middle, and followed to the interface along any field there.", "check_against_measurements": {"summary": "The barriers were compared with published measurements on 249 pairs, whatever face was measured and with a pair's two barriers related by its measured gap, and were 0.45 eV off for electrons and 0.53 for holes (root mean square), with the largest misses on wide gaps. Their differences between two substrates under one metal beat predicting none, though for electrons only narrowly without the gaps of over 5 eV, but those between two metals on one substrate didn't: they were 0.44 eV off against 0.38, though 70% of those measured at 0.2 eV or more had the right sign. The works were compared with those of 62 pairs, mostly from liquid drops on ceramics or glass and then raised by 28% (the median by which the solid metals' calculated surface energies exceed their liquids' measured surface tensions), and were 0.76 J/m² too high on average, most of all on nitrides, SiC and diamond, and their differences were worse than predicting none (1.04 against 0.54 J/m²). The dipole is unchecked. Where two metals' barriers were calculated to differ by 0.65 eV or more, the measured difference was typically a third of that, so a ranking of metals is the calculation's, and may not hold in real contacts. The 25 electron barriers that were calculated at 0.6 eV or less, with 1.5 eV or more for holes, were 0.5 eV too low on average. About a fifth of the library was added after this comparison: most of its magnets, ordered alloys and semimetals, every crystal of over 24 atoms, and those with Pr, Nd or a noble gas. Eleven electron barriers with those metals, seven of them Cr's, were then 0.77 eV off, or 0.43 without Cr on BN, which was 2.2 eV too low. Three more were stopped unfinished.", "properties": {"electron barrier": {"bar": "missed, with an error in a change of substrate of 0.63 eV, against a bar of 0.40 and 1.31 for predicting no change", "least_change_taken_as_resolved": "0.65 eV"}, "hole barrier": {"bar": "missed, with an error in a change of substrate of 0.80 eV, against a bar of 0.40 and 1.71 for predicting no change", "least_change_taken_as_resolved": "0.8 eV"}}, "failed": {"a barrier's change between two metals on one substrate": "an error of 0.44 eV, against a bar of 0.40 and 0.38 for predicting no change", "work of separation": "an error in a change of 1.04 J/m², against a bar of 0.45 and 0.54 for predicting no change"}}, "known_limit": "Against measurements of liquid metals on crystals with a gap, this method's works of separation did worse than predicting no change. They are those of ideal, clean faces, and can be many times the measured ones, above all on diamond, SiC and nitrides.", "warnings": ["Nothing tests how far the two crystals would react in time, or whether this interface could be grown. Other faces, endings or oxygen contents can give very different values."], "substrate": {"formula": "BN", "space_group": "P6_3/mmc", "lattice_lengths_A": [2.502, 2.502, 6.471], "face": "(0001)", "cells_in_the_ending": 1, "outer_planes_before_relaxing": "BN, BN at 3.2 Å", "on_the_relaxed_bare_face": "each element's outermost atom lies at a depth of 0.0 Å for B and 0.0 Å for N", "hse06_gap_eV": 5.52, "r2scan_rvv10_gap_without_spin_orbit_coupling_eV": 4.72, "spin_orbit_coupling_included": false, "bare_ionisation_energy_eV": 6.59, "bare_electron_affinity_eV": 1.07}, "film": {"formula": "Zr", "space_group": "P6_3/mmc", "lattice_lengths_A": [3.236, 3.236, 5.14], "face": "(0001)", "cells_in_the_ending": 1, "outer_planes_before_relaxing": "Zr, Zr at 2.6 Å", "note": "The lattice lengths are the unstrained crystal's, and the bare levels the strained film's.", "bare_work_function_eV": 4.37}, "fit": "7 cells of Zr(0001) on 12 of BN(0001), with [1-540] along [1-100], in 65.1 Å² and 179 atoms; the film is strained by +1.2% and +1.2% in the plane and −0.7% along its normal", "values": {"electron_barrier_eV": 1.96, "hole_barrier_eV": 3.56, "work_of_separation_J_per_m2": 0.72, "shortest_distance_across_A": 2.38, "interface_dipole_eV": 1.34}, "standard_errors": {}, "definitions": {"electron_barrier_eV": "The substrate's conduction edge less the Fermi level.", "hole_barrier_eV": "The Fermi level less the substrate's valence edge.", "work_of_separation_J_per_m2": "The energy to part the interface into two relaxed slabs, with the film still strained.", "shortest_distance_across_A": "The shortest distance between an atom of the substrate and one of the film.", "interface_dipole_eV": "How far joining raises the film's levels against the substrate's, from where a common vacuum level puts them."}, "search": ["the learned potential PET-MAD, with D3's dispersion, relaxed 32 placings, and has a work of separation of 0.39 J/m² for this one", "BN ends, before relaxing and in one cell of its face, in BN, BN at 3.2 Å", "Zr ends, before relaxing and in one cell of its face, in Zr, Zr at 2.6 Å"], "other_endings": [], "bonding": "shortest distance across 2.38 Å (Zr–N, the film's atom first); contacts within 1.17 times their covalent radii and 0.7 Å of both atoms' shortest: Zr–N 18.4 per nm² at 2.38–2.79 Å, Zr–B 26.1 per nm² at 2.45–2.97 Å", "structure": {"cell_A": [[0.0, 8.668, 0.0], [-7.507, -4.334, 0.0], [0.0, 0.0, 43.2]], "symbols": "B N B N B N B N B N B N B N B N B N B N B N B N B N B N B N B N B N B N B N B N B N B N B N B N B N B N B N B N B N B N B N B N B N B N B N B N B N B N B N B N B N B N B N B N B N B N B N B N B N B N B N B N B N B N B N B N B N B N B N B N B N B N B N B N B N B N B N B N B N B N B N B N Zr Zr Zr Zr Zr Zr Zr Zr Zr Zr Zr Zr Zr Zr Zr Zr Zr Zr Zr Zr Zr Zr Zr Zr Zr Zr Zr Zr Zr Zr Zr Zr Zr Zr Zr", "substrate_atoms": 144, "positions_from_the_learned_potential_A": [[-6.24, -0.72, 7.12], [-4.99, -1.44, 7.12], [-5.01, -1.45, 10.45], [-6.27, -0.73, 10.45], [-6.26, -0.72, 13.82], [-5.0, -1.44, 13.82], [-5.0, -1.44, 17.05], [-6.26, -0.72, 17.05], [-6.25, -0.72, 20.37], [-5.0, -1.44, 20.38], [-5.03, -1.45, 23.5], [-6.29, -0.73, 23.32], [-3.74, -0.72, 7.12], [-2.49, 7.22, 7.12], [-2.51, 7.21, 10.45], [-3.76, -0.73, 10.45], [-3.75, -0.72, 13.82], [-2.5, -1.44, 13.82], [-2.5, -1.44, 17.05], [-3.75, -0.72, 17.05], [-3.75, -0.72, 20.4], [-2.5, -1.44, 20.41], [-2.51, -1.45, 23.79], [-3.79, -0.76, 23.67], [-4.99, 1.44, 7.12], [-3.74, 0.72, 7.12], [-3.76, 0.71, 10.45], [-5.01, 1.44, 10.45], [-5.0, 1.44, 13.82], [-3.75, 0.72, 13.82], [-3.75, 0.72, 17.05], [-5.0, 1.44, 17.05], [-5.0, 1.45, 20.42], [-3.75, 0.73, 20.42], [-3.78, 0.7, 23.9], [-5.05, 1.41, 23.81], [-6.24, 3.61, 7.12], [-4.99, 2.89, 7.12], [-5.01, 2.88, 10.45], [-6.27, 3.6, 10.45], [-6.26, 3.61, 13.82], [-5.0, 2.89, 13.82], [-5.0, 2.89, 17.05], [-6.26, 3.61, 17.05], [-6.25, 3.61, 20.41], [-5.0, 2.89, 20.43], [-5.01, 2.89, 24.15], [-6.26, 3.65, 23.75], [-2.49, 1.44, 7.12], [-1.23, 0.72, 7.12], [-1.26, 0.71, 10.45], [-2.51, 1.44, 10.45], [-2.5, 1.44, 13.82], [-1.25, 0.72, 13.82], [-1.25, 0.72, 17.05], [-2.5, 1.44, 17.05], [-2.5, 1.45, 20.39], [-1.25, 0.73, 20.38], [-1.25, 0.72, 23.47], [-2.51, 1.41, 23.61], [-3.74, 3.61, 7.12], [-2.49, 2.89, 7.12], [-2.51, 2.88, 10.45], [-3.76, 3.6, 10.45], [-3.75, 3.61, 13.82], [-2.5, 2.89, 13.82], [-2.5, 2.89, 17.05], [-3.75, 3.61, 17.05], [-3.75, 3.62, 20.42], [-2.5, 2.89, 20.39], [-2.49, 2.86, 23.63], [-3.72, 3.58, 23.78], [-4.99, 5.78, 7.12], [-3.74, 5.06, 7.12], [-3.76, 5.05, 10.45], [-5.01, 5.77, 10.45], [-5.0, 5.78, 13.82], [-3.75, 5.06, 13.82], [-3.75, 5.06, 17.05], [-5.0, 5.78, 17.05], [-5.0, -2.89, 20.39], [-3.75, 5.06, 20.41], [-3.75, 5.03, 23.85], [-4.99, 5.78, 23.56], [-7.49, -2.89, 7.12], [-6.24, 5.06, 7.12], [-6.27, 5.05, 10.45], [-0.01, 1.44, 10.45], [-7.51, -2.89, 13.82], [-6.26, -3.61, 13.82], [-6.26, -3.61, 17.05], [-7.51, -2.89, 17.05], [-7.5, -2.89, 20.36], [-6.25, -3.61, 20.38], [-6.26, -3.6, 23.55], [-7.51, -2.89, 23.24], [-1.23, 3.61, 7.12], [-7.49, -1.44, 7.12], [-0.01, 2.88, 10.45], [-1.26, 3.6, 10.45], [-1.25, 3.61, 13.82], [0.0, 2.89, 13.82], [0.0, 2.89, 17.05], [-1.25, 3.61, 17.05], [-1.25, 3.62, 20.37], [-7.5, -1.44, 20.37], [-0.01, 2.88, 23.12], [-1.25, 3.58, 23.33], [-2.49, 5.78, 7.12], [-1.23, 5.06, 7.12], [-1.26, 5.05, 10.45], [-2.51, 5.77, 10.45], [-2.5, 5.78, 13.82], [-1.25, 5.06, 13.82], [-1.25, 5.06, 17.05], [-2.5, 5.78, 17.05], [-2.5, 5.78, 20.4], [-1.25, 5.06, 20.39], [-1.25, 5.03, 23.54], [-2.48, 5.77, 23.7], [-7.49, 1.44, 7.12], [-6.24, 0.72, 7.12], [-6.27, 0.71, 10.45], [-0.01, 5.77, 10.45], [0.0, 5.78, 13.82], [-6.26, 0.72, 13.82], [-6.26, 0.72, 17.05], [0.0, 5.78, 17.05], [-7.5, 1.45, 20.4], [-6.25, 0.73, 20.4], [-6.29, 0.7, 23.66], [-0.03, 5.79, 23.59], [-1.23, 7.95, 7.12], [-7.49, 2.89, 7.12], [-0.01, 7.21, 10.45], [-1.26, 7.94, 10.45], [-1.25, 7.95, 13.82], [0.0, 7.22, 13.82], [0.0, 7.22, 17.05], [-1.25, 7.95, 17.05], [-1.25, 7.95, 20.39], [-7.5, 2.89, 20.41], [-0.0, 7.24, 23.81], [-1.27, -0.7, 23.66], [-7.48, -1.38, 36.08], [-5.68, -0.76, 33.67], [-7.47, -1.37, 31.07], [-5.73, -0.87, 28.44], [-7.47, -1.35, 25.62], [-2.12, 0.48, 36.08], [-0.32, 1.1, 33.67], [-2.11, 0.49, 31.07], [-0.38, 1.18, 28.42], [-2.12, 0.47, 25.93], [-6.41, 4.2, 36.08], [-4.61, 4.81, 33.67], [-6.4, 4.2, 31.07], [-4.58, 4.83, 28.57], [-6.36, 4.14, 26.1], [-4.26, -1.99, 36.08], [-2.47, -1.38, 33.67], [-4.25, -1.99, 31.07], [-2.48, -1.38, 28.46], [-4.26, -2.02, 25.92], [-1.05, 6.05, 36.08], [-6.76, 2.34, 33.67], [-1.04, 6.06, 31.07], [-6.8, 2.37, 28.57], [-1.04, 6.03, 25.93], [-5.34, 1.1, 36.08], [-3.54, 1.72, 33.67], [-5.32, 1.1, 31.07], [-3.53, 1.67, 28.59], [-5.28, 1.15, 26.14], [-3.19, 3.58, 36.08], [-1.39, 4.2, 33.67], [-3.18, 3.58, 31.07], [-1.29, 4.21, 28.44], [-3.26, 3.56, 26.12]], "relaxed_positions_A": [[-6.24, -0.72, 7.12], [-4.99, -1.44, 7.12], [-5.01, -1.45, 10.45], [-6.27, -0.73, 10.45], [-6.26, -0.72, 13.82], [-5.0, -1.44, 13.82], [-5.0, -1.44, 17.05], [-6.26, -0.72, 17.05], [-6.26, -0.71, 20.29], [-5.01, -1.43, 20.31], [-5.02, -1.43, 23.46], [-6.28, -0.71, 23.34], [-3.74, -0.72, 7.12], [-2.49, 7.22, 7.12], [-2.51, 7.21, 10.45], [-3.76, -0.73, 10.45], [-3.75, -0.72, 13.82], [-2.5, -1.44, 13.82], [-2.5, -1.44, 17.05], [-3.75, -0.72, 17.05], [-3.76, -0.71, 20.32], [-2.51, -1.43, 20.33], [-2.51, -1.42, 23.64], [-3.78, -0.73, 23.62], [-4.99, 1.44, 7.12], [-3.74, 0.72, 7.12], [-3.76, 0.71, 10.45], [-5.01, 1.44, 10.45], [-5.0, 1.44, 13.82], [-3.75, 0.72, 13.82], [-3.75, 0.72, 17.05], [-5.0, 1.44, 17.05], [-5.01, 1.46, 20.33], [-3.76, 0.74, 20.33], [-3.78, 0.74, 23.78], [-5.05, 1.45, 23.73], [-6.24, 3.61, 7.12], [-4.99, 2.89, 7.12], [-5.01, 2.88, 10.45], [-6.27, 3.6, 10.45], [-6.26, 3.61, 13.82], [-5.0, 2.89, 13.82], [-5.0, 2.89, 17.05], [-6.26, 3.61, 17.05], [-6.26, 3.62, 20.34], [-5.01, 2.9, 20.34], [-5.01, 2.91, 24.09], [-6.25, 3.68, 23.76], [-2.49, 1.44, 7.12], [-1.23, 0.72, 7.12], [-1.26, 0.71, 10.45], [-2.51, 1.44, 10.45], [-2.5, 1.44, 13.82], [-1.25, 0.72, 13.82], [-1.25, 0.72, 17.05], [-2.5, 1.44, 17.05], [-2.51, 1.46, 20.31], [-1.26, 0.74, 20.3], [-1.26, 0.75, 23.41], [-2.52, 1.44, 23.51], [-3.74, 3.61, 7.12], [-2.49, 2.89, 7.12], [-2.51, 2.88, 10.45], [-3.76, 3.6, 10.45], [-3.75, 3.61, 13.82], [-2.5, 2.89, 13.82], [-2.5, 2.89, 17.05], [-3.75, 3.61, 17.05], [-3.76, 3.63, 20.33], [-2.51, 2.9, 20.31], [-2.49, 2.89, 23.57], [-3.71, 3.6, 23.75], [-4.99, 5.78, 7.12], [-3.74, 5.06, 7.12], [-3.76, 5.05, 10.45], [-5.01, 5.77, 10.45], [-5.0, 5.78, 13.82], [-3.75, 5.06, 13.82], [-3.75, 5.06, 17.05], [-5.0, 5.78, 17.05], [-5.01, -2.88, 20.32], [-3.76, 5.07, 20.33], [-3.74, 5.06, 23.84], [-4.98, 5.81, 23.56], [-7.49, -2.89, 7.12], [-6.24, 5.06, 7.12], [-6.27, 5.05, 10.45], [-0.01, 1.44, 10.45], [-7.51, -2.89, 13.82], [-6.26, -3.61, 13.82], [-6.26, -3.61, 17.05], [-7.51, -2.89, 17.05], [-7.51, -2.88, 20.29], [-6.26, -3.6, 20.31], [-6.25, -3.57, 23.59], [-7.5, -2.85, 23.33], [-1.23, 3.61, 7.12], [-7.49, -1.44, 7.12], [-0.01, 2.88, 10.45], [-1.26, 3.6, 10.45], [-1.25, 3.61, 13.82], [0.0, 2.89, 13.82], [0.0, 2.89, 17.05], [-1.25, 3.61, 17.05], [-1.26, 3.63, 20.29], [-7.51, -1.43, 20.27], [-0.0, 2.91, 23.15], [-1.24, 3.62, 23.34], [-2.49, 5.78, 7.12], [-1.23, 5.06, 7.12], [-1.26, 5.05, 10.45], [-2.51, 5.77, 10.45], [-2.5, 5.78, 13.82], [-1.25, 5.06, 13.82], [-1.25, 5.06, 17.05], [-2.5, 5.78, 17.05], [-2.51, 5.79, 20.33], [-1.26, 5.07, 20.31], [-1.24, 5.08, 23.45], [-2.47, 5.8, 23.62], [-7.49, 1.44, 7.12], [-6.24, 0.72, 7.12], [-6.27, 0.71, 10.45], [-0.01, 5.77, 10.45], [0.0, 5.78, 13.82], [-6.26, 0.72, 13.82], [-6.26, 0.72, 17.05], [0.0, 5.78, 17.05], [-7.51, 1.46, 20.32], [-6.26, 0.74, 20.31], [-6.28, 0.74, 23.57], [-0.03, 5.82, 23.57], [-1.23, 7.95, 7.12], [-7.49, 2.89, 7.12], [-0.01, 7.21, 10.45], [-1.26, 7.94, 10.45], [-1.25, 7.95, 13.82], [0.0, 7.22, 13.82], [0.0, 7.22, 17.05], [-1.25, 7.95, 17.05], [-1.25, 7.96, 20.32], [-7.51, 2.9, 20.33], [-0.01, 7.27, 23.9], [-1.28, -0.67, 23.61], [-7.51, -1.45, 36.03], [-5.71, -0.83, 33.62], [-7.49, -1.45, 31.02], [-5.76, -0.93, 28.41], [-7.52, -1.47, 25.6], [-2.14, 0.41, 36.03], [-0.35, 1.03, 33.62], [-2.13, 0.41, 31.02], [-0.4, 1.14, 28.38], [-2.21, 0.52, 25.86], [-6.43, 4.12, 36.03], [-4.64, 4.74, 33.62], [-6.42, 4.13, 31.02], [-4.62, 4.78, 28.56], [-6.44, 3.97, 26.11], [-4.29, -2.07, 36.03], [-2.49, -1.45, 33.62], [-4.28, -2.06, 31.02], [-2.46, -1.44, 28.41], [-4.35, -2.2, 25.93], [-1.07, 5.98, 36.03], [-6.78, 2.26, 33.62], [-1.06, 5.98, 31.02], [-6.8, 2.23, 28.57], [-0.93, 5.99, 25.94], [-5.36, 1.03, 36.03], [-3.56, 1.65, 33.62], [-5.35, 1.03, 31.02], [-3.53, 1.6, 28.55], [-5.25, 1.08, 26.1], [-3.22, 3.5, 36.03], [-1.42, 4.12, 33.62], [-3.21, 3.51, 31.02], [-1.29, 4.11, 28.4], [-3.31, 3.56, 26.11]], "largest_force_eV_per_A": 0.126}, "run_times": ["structure search with the learned potential PET-MAD and D3 (179 atoms): 547 s on 16 vCPUs (Intel Xeon).", "r²SCAN+rVV10 potentials and edges of a bulk crystal in our DFT code (4 atoms): 3 s on 16 vCPUs (AMD EPYC).", "HSE06 band edges of a bulk crystal in our DFT code (4 atoms): 4 s on 16 vCPUs (AMD EPYC).", "r²SCAN+rVV10 relaxation of a slab in our DFT code, 2 runs (144 to 179 atoms): 28 to 662 s each on 16 vCPUs (AMD EPYC, Intel Xeon).", "r²SCAN+rVV10 single point of a slab in our DFT code, 2 runs (144 to 179 atoms): 97 to 150 s each on 16 vCPUs (AMD EPYC, Intel Xeon).", "r²SCAN+rVV10 relaxation of a slab in our DFT code (35 atoms): 68 s on 16 vCPUs (AMD EPYC).", "r²SCAN+rVV10 single point of a slab in our DFT code (35 atoms): 40 s on 16 vCPUs (AMD EPYC)."]}